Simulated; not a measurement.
{"formula": "Ra3CaTa2O9", "space_group": "P-3m1", "property": "orbital make-up of the electronic states", "method": {"name": "r²SCAN, with Löwdin's projections of the states", "program": "our DFT code", "known_error": "In our tests on 61 crystals, our DFT code and VASP agreed within 0.05 eV on a centre and 1 point on a share nine times in ten, but another choice of orbitals often changes a share by 10 to 60% of itself, and typically moves a centre by 0.1 eV, or by 0.3 for an early metal's d and 0.7 for a metal's p."}, "notes": ["Our DFT code projects the states on free atoms' orbitals, made orthogonal by Löwdin's method, and our own script averages over energy, so counts and shares are approximate.", "A shell's centre is the mean energy of the middle 80% of its filled states, over all its element's atoms, and its marks are the means around their 10% and 90% points. Its count includes its share of the bonds, so a formally empty shell has one too.", "What a shell has below the lowest energy that is counted, as in the 2s bands of N, O and F, is left out, so its count can be short.", "Energies are from the valence-band top, and states are counted down to −12 eV. A shell may have gaps between its marks, so its centre is a mean and needn't be a level. Weight in a distant band can pull a mark far out, and the centre too.", "The shares of the highest filled and the lowest empty state are means over any states that are degenerate with them. Those within 0.3 eV can differ, since a flatter band nearby can outweigh that state.", "The rest of the states lies in shells that aren't named, such as most elements' outer s, or in no orbital, as between the atoms. Most metals' empty p shells aren't projected on, so their neighbours' counts and shares take in part of that weight.", "The empty d shells of Ra and Ca are projected on for the shares, and not for the counts.", "The d shells of Ra and Ca are wide enough to take in part of the neighbours' states, so their weight in the filled states can be too high.", "These states are calculated without spin–orbit coupling, which would split Ta 5d.", "The remaining notes are on the crystal's structure and ground state.", "Nearly all the compounds of Ra from which the hull is built are copies of like elements' compounds, so a missing competing phase is likelier than usual.", "In a wide-gap oxide of Ti, V, Nb, Ta, Mo or W, the gap in r²SCAN is typically 0 to 15% below the measured edge of absorption, by our tests."], "structure": {"cell": {"a": 5.977, "c": 7.372}, "sites": [["Ra", "1a", 0, 0, 0], ["Ra", "2d", "1/3", "2/3", 0.3331], ["Ca", "1b", 0, 0, 0.5], ["Ta", "2d", "1/3", "2/3", 0.832], ["O", "3e", 0.5, 0, 0], ["O", "6i", 0.1787, 0.8213, 0.6879]], "relaxed_in": "r²SCAN", "starting_structure": "a guess, made by putting other elements into another crystal's structure, with its cell estimated from like compounds, by learned potentials and a fit to DFT's volumes"}, "values": {"filled_shells": {"Ta 5d": {"electrons_per_atom": 2.4, "centre_eV": -3.05, "lower_mark_eV": -4.8, "upper_mark_eV": -2.2}, "O 2p": {"electrons_per_atom": 5.1, "centre_eV": -1.68, "lower_mark_eV": -3.7, "upper_mark_eV": -0.3}}, "shares_within_0.3_eV_of_the_valence_band_top_percent": {"O 2p": 96, "Ra 6d": 2, "the rest": 2}, "shares_within_0.3_eV_of_the_conduction_band_bottom_percent": {"Ta 5d": 69, "O 2p": 10, "Ca 3d": 8, "Ra 6d": 8, "the rest": 4}, "shares_of_the_highest_filled_state_percent": {"O 2p": 99, "the rest": 1}, "shares_of_the_lowest_empty_state_percent": {"Ta 5d": 68, "Ca 3d": 10, "O 2p": 10, "Ra 6d": 7, "the rest": 5}}, "ground_state": {"method": "r²SCAN", "program": "our DFT code", "energy_above_hull_meV_per_atom": 0, "magnetic_order": "none"}, "run_times": {"this_property": ["Our DFT code, r²SCAN single point with density of states, 2 runs (15 atoms, 100 k-points, 968-point k-mesh for the density of states): 10 to 11 s each on 16 vCPUs (AMD EPYC).", "Of these, the runs added for the analysis of the shells (methods run: r²SCAN) used 2.9 vCPU-minutes.", "Of these, the runs added for the analysis of the band edges (methods run: r²SCAN) used 2.7 vCPU-minutes.", "A calculation may also rest on runs that weren't added for it."]}}